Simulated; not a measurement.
{"series": "Adsorption of compounds of Hf on bare hexagonal La₂O₃(0001)", "what_changes": "the ligands", "about": "These values are gathered from the members' own records, and the series may have further members that aren't given here. A pair of members is compared in the methods that have both. The methods disagree on it if two put it in opposite orders, each by more than any stated margin, and it's otherwise too close to tell if one is within that margin. Signs are counted likewise. A percentage is null where the mean size is within the margin. Agreement between methods doesn't show that they're right.", "quantities": [{"quantity": "adsorption energy, in eV", "methods_and_checks": ["Plane-wave PAW DFT, with one adsorbate in a periodic slab's cell. A learned potential proposed the poses, r²SCAN+rVV10 relaxed the best, and the other functionals took its lowest structure, which they relaxed again on metals and left as it was elsewhere, so another form may be lower in them. Each value is for the lowest structure found in which the adsorbate stays whole, counted from the clean slab and the free adsorbate, and is negative for binding. A member that reacted in every start, or in effect in its lowest structure, is missing. Reactions weren't searched for and no barrier was calculated, so a member with no remark on a lower product may be only metastable too. Members can also differ in their cell, as each one's coverage shows, and unlike surfaces in their slab's thickness and in how fully they're ended."], "members": [{"member": "HfCl4", "note": "0.8 per nm²; Hf bonded to the surface's O at 1.89 Å; its class is unchecked against measurements", "r²SCAN+rVV10": -2.9, "rev-vdW-DF2": -2.43, "RPBE-D3": -2.16, "HSE06-D3": -3.36, "ωB97M-V": -2.97}, {"member": "Hf(NMe2)4", "note": "0.8 per nm²; Hf bonded to the surface's O at 2.11 Å; its class is unchecked against measurements", "r²SCAN+rVV10": -2.66, "rev-vdW-DF2": -2.14, "RPBE-D3": -2.04, "HSE06-D3": -3.09, "ωB97M-V": -2.8}, {"member": "HfCp(NMe2)3", "note": "0.8 per nm²; Hf bonded to the surface's O at 2.06 Å; its class is unchecked against measurements", "r²SCAN+rVV10": -2.21, "rev-vdW-DF2": -1.71, "RPBE-D3": -1.59, "HSE06-D3": -2.71, "ωB97M-V": -2.33}, {"member": "Hf(NEtMe)4", "note": "0.8 per nm²; Hf bonded to the surface's O at 2.10 Å; its class is unchecked against measurements", "r²SCAN+rVV10": -2.7, "rev-vdW-DF2": -2.15, "RPBE-D3": -2.11, "HSE06-D3": -3.25, "ωB97M-V": -2.87}], "agreement": {"margin": 0.05, "all methods": {"on_each_member's_sign": {"agree": 4, "disagree": 0}, "on_each_pair's_order": {"agree": 4, "disagree": 0, "too_close_to_tell": 2}}, "rev-vdW-DF2 against r²SCAN+rVV10": {"on_each_member's_sign": {"agree": 4, "disagree": 0}, "on_each_pair's_order": {"agree": 5, "disagree": 0, "too_close_to_tell": 1}, "mean_difference": 0.51, "mean_absolute_difference_as_percent_of_the_mean_size": 19.5, "mean_absolute_difference_in_changes_between_members_as_percent_of_their_mean_size": 12.3}, "RPBE-D3 against r²SCAN+rVV10": {"on_each_member's_sign": {"agree": 4, "disagree": 0}, "on_each_pair's_order": {"agree": 4, "disagree": 0, "too_close_to_tell": 2}, "mean_difference": 0.643, "mean_absolute_difference_as_percent_of_the_mean_size": 24.5, "mean_absolute_difference_in_changes_between_members_as_percent_of_their_mean_size": 21.3}, "HSE06-D3 against r²SCAN+rVV10": {"on_each_member's_sign": {"agree": 4, "disagree": 0}, "on_each_pair's_order": {"agree": 5, "disagree": 0, "too_close_to_tell": 1}, "mean_difference": -0.485, "mean_absolute_difference_as_percent_of_the_mean_size": 18.5, "mean_absolute_difference_in_changes_between_members_as_percent_of_their_mean_size": 19.0}, "ωB97M-V against r²SCAN+rVV10": {"on_each_member's_sign": {"agree": 4, "disagree": 0}, "on_each_pair's_order": {"agree": 5, "disagree": 0, "too_close_to_tell": 1}, "mean_difference": -0.125, "mean_absolute_difference_as_percent_of_the_mean_size": 4.8, "mean_absolute_difference_in_changes_between_members_as_percent_of_their_mean_size": 15.2}}}]}